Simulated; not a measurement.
{"formula": "Cu3O4", "space_group": "P2_1/c", "property": "orbital make-up of the electronic states", "method": {"name": "r²SCAN, with Löwdin's projections of the states", "program": "our DFT code", "known_error": "In our tests on 61 crystals, our DFT code and VASP agreed within 0.05 eV on a centre and 1 point on a share nine times in ten, but another choice of orbitals often changes a share by 10 to 60% of itself, and typically moves a centre by 0.1 eV, or by 0.3 for an early metal's d and 0.7 for a metal's p."}, "notes": ["Our DFT code projects the states on free atoms' orbitals, made orthogonal by Löwdin's method, and our own script averages over energy, so counts and shares are approximate.", "A shell's centre is the mean energy of the middle 80% of its filled states, over all its element's atoms, and its marks are the means around their 10% and 90% points. Its count includes its share of the bonds, so a formally empty shell has one too.", "What a shell has below the lowest energy that is counted, as in the 2s bands of N, O and F, is left out, so its count can be short.", "Energies are from the Fermi level, and states are counted down to −12 eV. A shell may have gaps between its marks, so its centre is a mean and needn't be a level. Weight in a distant band can pull a mark far out, and the centre too.", "Densities of states are of both spins, and are converged to about 5%, except beside narrow peaks and in dips. Those at the Fermi level are averaged over about 0.1 eV, so beside a steep edge they take in its tail.", "The rest of the states lies in shells that aren't named, such as most elements' outer s, or in no orbital, as between the atoms. Most metals' empty p shells aren't projected on, so their neighbours' counts and shares take in part of that weight.", "The remaining notes are on the crystal's structure and ground state.", "Without a U, r²SCAN can turn an insulating oxide or halide with moments into a metal.", "r²SCAN can give a metal moments that are too large, or that the real one lacks, and can choose the wrong order."], "caution": "The crystal's structure or ground state is in some doubt; see the notes after the results.", "values": {"filled_shells": {"Cu 3d": {"electrons_per_atom": 9.1, "centre_eV": -3.33, "lower_mark_eV": -6.1, "upper_mark_eV": -1.7}, "O 2p": {"electrons_per_atom": 5.0, "centre_eV": -4.27, "lower_mark_eV": -6.9, "upper_mark_eV": -1.4}}, "states_at_the_fermi_level_per_eV_per_atom": 0.35, "mean_states_per_eV_per_atom_in_ranges_from_the_fermi_level": {"−1.5 to 0 eV": 0.45, "−0.3 to 0 eV": 0.32, "0 to 0.3 eV": 0.4, "0 to 1.5 eV": 0.47}, "shares_at_the_fermi_level_percent": {"O 2p": 51, "Cu 3d": 44, "the rest": 5}, "states_at_the_fermi_level_per_eV_per_atom_of_its_element": {"Cu 3d": 0.36, "O 2p": 0.31}}, "structure": {"cell": {"a": 3.369, "b": 8.438, "c": 5.153, "beta": 104.47}, "sites": [["Cu", "2a", 0, 0, 0], ["Cu", "4e", 0.302, 0.1418, 0.5516], ["O", "4e", 0.0676, 0.1912, 0.8338], ["O", "4e", 0.4671, 0.0428, 0.2707]], "relaxed_in": "r²SCAN", "starting_structure": "a guess, made by putting other elements into another crystal's structure, and relaxing or resizing it with learned potentials"}, "ground_state": {"method": "r²SCAN", "program": "our DFT code", "energy_above_hull_meV_per_atom": 0, "magnetic_order": "ferromagnetic", "kind_of_order_is_decided_in_this_method": false}, "notes_on_the_results": {"notes": ["Within 1.5 eV of the Fermi level the density of states, per eV and atom and averaged over about 0.1 eV, is highest (1.18) at −1.35 eV. Within 1.5 eV of the Fermi level it is lowest (0.036) at −0.70 eV.", "The remaining notes are on the crystal's structure and ground state.", "The magnetic order is undecided, since the lowest states are too close to rank with confidence."]}, "run_times": {"this_property": ["Our DFT code, r²SCAN single point with density of states (14 atoms, 385 k-points, 2,080-point k-mesh for the density of states, spin-polarised): 2.0 min on 16 vCPUs (AMD EPYC)."]}}